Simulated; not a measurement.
{"title": "Pd dissolved in Ta₂AlC", "series": ["Guests in Ta₂AlC, between the sites", "Guests in Ta₂AlC, on the Al site", "Guests in Ta₂AlC, on the C site", "Guests in Ta₂AlC, on the Ta site", "Pd in conducting carbides, between the sites", "Pd in conducting carbides, on a metal's site", "Pd in conducting carbides, on a non-metal's site"], "method": "Plane-wave PAW DFT in our DFT code, in a neutral periodic cell of the ideal crystal, of fixed size, at 0 K, with no zero-point energy or spin–orbit coupling. The learned potential PET-OMat-S 1.0 proposed starting structures, and gives none of the values. r²SCAN relaxed them with quicker settings: a 2×2×2 k-mesh, a smearing of 0.2 eV, coarser grids, larger cores for a host's late metals, and plane waves that fade out around 390 eV. r²SCAN's energies are single points at those structures, on a 6×6×5 mesh (interpolated from a coarser one) with that cutoff at 390 eV and a search for lower electronic and magnetic states, and are extrapolated from a smearing of 0.1 eV to none. PBEsol, RPBE and optB86b-vdW gave single points on the coarse mesh, with spin only where r²SCAN has moments and with those structures stretched to each one's own lattice, and take r²SCAN's correction for the mesh. Tantalum has 13 valence electrons.", "definitions": "A solution energy is that of putting one guest atom in the crystal, and is positive where that costs energy. The guest comes from face-centred cubic Pd. A removed host atom joins its own pure element (body-centred cubic Ta; face-centred cubic Al; diamond), so energies for different sites aren't for one equilibrium. A relaxation volume is by how much the defect would swell the crystal at a fixed shape (which the bulk modulus also assumes), from the cell's pressure. The strain energy is roughly what that swelling would take off the solution energy, and hasn't been taken off.", "known_errors": "These solution energies haven't been checked against measurements. In tests, a final mesh 1.6 times as dense moved 9 solution energies by 0.03 eV on average (0.9% of their size, and 0.06 eV at most). Cells of twice the size moved 15 solution energies by 0.05 eV on average (1.4% of their size, and 0.19 eV at most). VASP in our DFT code's place moved 9 solution energies by 0.01 eV on average (0.3% of their size, and 0.03 eV at most).", "host": {"name": "Ta₂AlC", "structure": "layered MAX phase", "space_group": "P6_3/mmc (194)", "r²SCAN lattice constants, Å": [3.076, 3.076, 13.93], "r²SCAN bulk modulus, GPa": 205, "supercell": "128 sites, at least 12.3 Å from their images", "formation energy, eV per atom": {"r²SCAN": -0.62, "PBEsol": -0.58, "RPBE": -0.56, "optB86b-vdW": -0.57}}, "sites": {"on the Ta site": {"solution energy, eV": {"against pure Ta": {"r²SCAN": 1.85, "PBEsol": 1.97, "RPBE": 1.73, "optB86b-vdW": 1.85}}, "agreement": "r²SCAN, PBEsol, RPBE and optB86b-vdW put it from 1.73 to 1.97 eV, a spread of 13% of r²SCAN's value.", "in r²SCAN": {"guest's nearest atoms' distances, Å": {"Al": [2.47, 2.47, 2.47], "C": [2.6, 2.6, 2.6], "Ta": [3.09, 3.09, 3.1, 3.1, 3.1, 3.1]}, "guest's moment, μB": 0.0, "relaxation volume, Å³": 1.5, "those distances in the perfect crystal, Å": {"C": [2.18, 2.18, 2.18]}, "guest's distance from the site, Å": 0.58, "largest move of a host atom, Å": 0.06, "strain energy of the fixed cell, eV": 0.0, "atoms around the guest (x y z from it, Å)": "Al 1.58 -0.90 1.67; Al -1.58 -0.90 1.67; Al 0.00 1.83 1.67; C 0.00 -1.81 -1.87; C 1.56 0.92 -1.86; C -1.57 0.92 -1.86; Ta 1.50 -2.63 -0.62; Ta -1.51 -2.63 -0.62; Ta 3.03 0.02 -0.61; Ta -3.04 0.02 -0.61; Ta 1.53 2.63 -0.61; Ta -1.53 2.63 -0.61"}}, "on the Al site": {"solution energy, eV": {"against pure Al": {"r²SCAN": 0.27, "PBEsol": 0.17, "RPBE": 0.1, "optB86b-vdW": 0.2}}, "agreement": "r²SCAN, PBEsol, RPBE and optB86b-vdW put it from 0.10 to 0.27 eV, a spread of 63% of r²SCAN's value.", "in r²SCAN": {"guest's nearest atoms' distances, Å": {"Ta": [2.86, 2.86, 2.86, 2.86, 2.93, 2.93], "Al": [2.89, 2.89, 2.95, 2.95, 3.03, 3.04]}, "guest's moment, μB": 0.0, "relaxation volume, Å³": 2.1, "those distances in the perfect crystal, Å": {"Ta": [2.85, 2.85, 2.85, 2.85, 2.85, 2.85], "Al": [3.08, 3.08, 3.08, 3.08, 3.08, 3.08]}, "guest's distance from the site, Å": 0.08, "largest move of a host atom, Å": 0.13, "strain energy of the fixed cell, eV": 0.0, "atoms around the guest (x y z from it, Å)": "Ta -1.54 0.80 -2.28; Ta -1.54 0.80 2.28; Ta 1.54 0.80 -2.28; Ta 1.54 0.80 2.28; Al -1.48 2.48 0.00; Al 1.48 2.48 0.00; Ta 0.00 -1.86 2.27; Ta 0.00 -1.86 -2.27; Al -2.95 -0.08 0.00; Al 2.95 -0.08 0.00; Al -1.47 -2.65 0.00; Al 1.47 -2.65 0.00"}}, "on the C site": {"solution energy, eV": {"against pure C": {"r²SCAN": 7.32, "PBEsol": 7.05, "RPBE": 6.8, "optB86b-vdW": 6.95}}, "agreement": "r²SCAN, PBEsol, RPBE and optB86b-vdW put it from 6.80 to 7.32 eV, a spread of 7% of r²SCAN's value.", "in r²SCAN": {"guest's nearest atoms' distances, Å": {"Ta": [2.31, 2.32, 2.32, 2.81, 2.81, 2.81]}, "guest's moment, μB": 0.0, "relaxation volume, Å³": 22.4, "those distances in the perfect crystal, Å": {"Ta": [2.18, 2.18, 2.18, 2.18, 2.18, 2.18]}, "guest's distance from the site, Å": 0.91, "largest move of a host atom, Å": 0.51, "strain energy of the fixed cell, eV": 0.18, "atoms around the guest (x y z from it, Å)": "Ta 0.00 2.26 0.49; Ta 1.96 -1.14 0.48; Ta -1.96 -1.14 0.48; Ta 0.00 -1.78 -2.18; Ta 1.54 0.89 -2.18; Ta -1.54 0.89 -2.18; Al 1.57 0.90 2.55; Al -1.57 0.90 2.55; Al 0.00 -1.82 2.55; C 1.56 2.69 -0.92; C -1.56 2.69 -0.92; C 3.11 0.00 -0.92; C -3.11 0.00 -0.92; C 1.56 -2.70 -0.92; C -1.56 -2.70 -0.92"}}, "added, as an interstitial": {"solution energy, eV": {"r²SCAN": 0.31, "PBEsol": 0.27, "RPBE": 0.37, "optB86b-vdW": 0.31}, "agreement": "r²SCAN, PBEsol, RPBE and optB86b-vdW put it from 0.27 to 0.37 eV, a spread of 32% of r²SCAN's value.", "in r²SCAN": {"form": "The guest lies off the sites, 1.76 Å from the nearest.", "guest's nearest atoms' distances, Å": {"Al": [2.26, 2.26, 2.27], "Ta": [2.85, 2.85, 2.85, 2.85, 2.85, 2.85]}, "guest's moment, μB": 0.0, "relaxation volume, Å³": 13.4, "atoms around the guest (x y z from it, Å)": "Al 0.00 -2.26 0.00; Al -1.93 1.18 0.00; Al 1.93 1.18 0.00; Ta -1.54 -0.89 2.22; Ta 1.54 -0.89 2.22; Ta -1.54 -0.89 -2.23; Ta 1.54 -0.89 -2.23; Ta 0.00 1.78 2.22; Ta 0.00 1.78 -2.22; C 0.00 0.01 3.47; C 0.00 0.01 -3.47", "strain energy of the fixed cell, eV": 0.06}}}, "run_times": ["r²SCAN relaxation of the perfect supercell, in our DFT code (128 atoms): 80 s on 16 vCPUs (AMD EPYC).", "r²SCAN single points at the full cutoff, on the fine mesh with a search for lower electronic states, and on the coarse mesh, in our DFT code (128 atoms): 468 s on 32 vCPUs (AMD EPYC).", "single points in PBEsol, RPBE, optB86b-vdW, in our DFT code (128 atoms): 204 s on 8 vCPUs (AMD EPYC).", "relaxations of a reference crystal or molecule in each functional, in our DFT code, 10 runs (1 to 8 atoms): 4 to 43 s each on 8 vCPUs (AMD EPYC, Intel Xeon).", "a search for single sites' forms with the learned potential PET-OMat-S 1.0, which only proposes structures, 3 runs (128 atoms): 84 to 247 s each on 4 vCPUs (AMD EPYC).", "r²SCAN relaxations of one site, in our DFT code, 3 runs (128 atoms): 127 to 470 s each on 8 vCPUs (AMD EPYC 9755).", "r²SCAN single points at the full cutoff, on the fine mesh with a search for lower electronic states, and on the coarse mesh, in our DFT code, 5 runs (128 to 129 atoms): 31 to 40 s each on one H100.", "single points in PBEsol, RPBE, optB86b-vdW, in our DFT code, 4 runs (128 to 129 atoms): 11 to 19 s each on one H100.", "a search for forms and paths with the learned potential PET-OMat-S 1.0, which only proposes structures (129 atoms): 931 s on 8 vCPUs (Intel Xeon).", "a stretch of the search for the lowest path, which is many r²SCAN relaxations and elastic bands, in our DFT code (129 atoms): 546 s on one H100."]}